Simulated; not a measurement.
{"formula": "RaLaF5", "space_group": "C2/c", "property": "Bader charges", "method": {"name": "r²SCAN, with Bader's analysis of the density", "program": "our DFT code", "known_error": "In our tests on over 100 crystals, our DFT code's and VASP's mean charges of an element differed by 0.01 e in the median, and by about 0.3 e at most, in perchlorates, where our DFT code's match a calculation with all the electrons."}, "notes": ["A Bader charge is not an oxidation state: in a salt it's usually smaller, and in an alloy it also counts how the atoms share the space.", "Our own script averages the atoms' charges, and gives any maximum of the density on a bond between two like atoms of a non-metal or metalloid to those atoms.", "The values leave out spin–orbit coupling.", "The remaining notes are on the crystal's structure and ground state.", "Nearly all the compounds of Ra from which the hull is built are copies of like elements' compounds, so a missing competing phase is likelier than usual.", "The gap of a halide in r²SCAN is typically 25 to 35% too narrow, by our tests.", "With spin–orbit coupling a gap in r²SCAN is usually too narrow, so it needn't be nearer the real one than the gap without."], "values": {"mean_charges_e": {"Ra": 1.78, "La": 2.37, "F": -0.83}, "mean_basin_volumes_Å3": {"Ra": 27.5, "La": 17.5, "F": 15.2}}, "structure": {"cell": {"a": 4.602, "b": 17.012, "c": 6.199, "beta": 92.52}, "sites": [["Ra", "4e", 0, 0.1755, 0.25], ["La", "4e", 0, 0.4252, 0.25], ["F", "4e", 0, 0.8773, 0.25], ["F", "8f", 0.0105, 0.3132, 0.0063], ["F", "8f", 0.2286, 0.4622, 0.5974]], "relaxed_in": "r²SCAN", "starting_structure": "a guess, made by putting other elements into another crystal's structure, with its cell estimated from like compounds, by learned potentials and a fit to DFT's volumes"}, "ground_state": {"method": "r²SCAN", "program": "our DFT code", "energy_above_hull_meV_per_atom": 4, "magnetic_order": "none"}, "run_times": {"this_property": ["Our DFT code, r²SCAN single point with Bader charges (14 atoms, 162 k-points): 22 s on 4 vCPUs (AMD EPYC)."]}}